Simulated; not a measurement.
{"formula": "SrReH9", "space_group": "P6_3/mmc", "property": "effective masses", "method": {"name": "r²SCAN without spin–orbit coupling or phonons, as the bare bands' conductivity masses, averaged over each edge's carriers at 300 K", "program": "The DFT code and BoltzTraP2 26.3.1", "known_error": "In our tests against HSE06 with spin–orbit coupling, r²SCAN's mean masses were 8% off for the electrons of 12 semiconductors and 13% off for the holes of nine, which were mostly too light."}, "notes": ["A carrier's mass is the harmonic mean over directions.", "The distance to the next band is the least at one k-point, among the states within 0.1 eV of the edge.", "Spin–orbit coupling on its heavy atoms can change the masses markedly.", "Spin–orbit coupling splits a degenerate valence top, and can make the holes' density-of-states mass lighter.", "The remaining notes are on the crystal's structure and ground state.", "The gap in r²SCAN is typically 20 to 30% too narrow, by our tests.", "With spin–orbit coupling a gap in r²SCAN is usually too narrow, so it needn't be nearer the real one than the gap without."], "values": {"electron_mass_mₑ": 1.5, "electron_masses_by_direction_mₑ": {"in the ab plane": 1.7, "along c": 1.1}, "electron_density_of_states_mass_mₑ": 1.4, "effective_density_of_conduction_states_at_300_K_per_cm3": 4.3e+19, "conduction_bottom_at": "Γ", "distance_to_the_next_conduction_band_eV": 0.7, "hole_mass_mₑ": 1.0, "hole_masses_by_direction_mₑ": {"in the ab plane": 1.2, "along c": 0.76}, "hole_density_of_states_mass_mₑ": 1.6, "effective_density_of_valence_states_at_300_K_per_cm3": 4.9e+19, "valence_top_at": "Γ", "distance_to_the_next_valence_band_eV": 0.0}, "structure": {"cell": {"a": 5.006, "c": 9.219}, "sites": [["Sr", "2a", 0, 0, 0], ["Re", "2c", "1/3", "2/3", 0.25], ["H", "6h", 0.1426, 0.2852, 0.25], ["H", "12k", 0.4724, 0.9448, 0.1203]], "relaxed_in": "r²SCAN", "starting_structure": "a guess, made by putting other elements into another crystal's structure, and relaxing or resizing it with learned potentials"}, "ground_state": {"method": "r²SCAN", "program": "dft", "energy_above_hull_meV_per_atom": 0, "magnetic_order": "none"}, "notes_on_the_results": {"notes": ["Two bands meet at the valence top, to within 5 meV."]}, "run_times": {"this_property": ["r²SCAN single point with band energies (22 atoms, 75 k-points, bands at 30 k-points): 14 s on 4 vCPUs (Intel Xeon).", "r²SCAN single point with band energies, 4 runs (22 atoms, 75 k-points): from 6 s (bands at 69 k-points) to 11 s (bands at 79 k-points) on 16 vCPUs (Intel Xeon), summing to 35 s.", "BoltzTraP2, band interpolation and Boltzmann transport (22 atoms, 4 bands, 158 irreducible k-points): 4 s on 4 vCPUs (Intel Xeon).", "Together these used 11 vCPU-minutes."]}}